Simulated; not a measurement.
{"formula": "TiAt2Br", "space_group": "Amm2", "property": "effective masses", "method": {"name": "r²SCAN+rVV10 without spin–orbit coupling or phonons, as the bare bands' conductivity masses, averaged over each edge's carriers at 300 K", "program": "The DFT code and BoltzTraP2 26.3.1"}, "notes": ["A carrier's mass is the harmonic mean over directions.", "The distance to the next band is the least at one k-point, among the states within 0.1 eV of the edge.", "Spin–orbit coupling on its heavy atoms can change the masses markedly.", "Coordinates of k are in the reciprocal axes of the conventional cell.", "The remaining notes are on the crystal's structure and ground state.", "Nearly all the compounds of At from which the hull is built are copies of like elements' compounds, so a missing competing phase is likelier than usual.", "Spin–orbit coupling, left out unless a result names it, is strong in At. In our r²SCAN tests it raised four astatides' formation energies by 0.2 eV per At atom, lowered KAtF₄'s by as much, and narrowed the astatides' gaps by up to 0.9 eV."], "caution": "Some of these results are doubtful; see the notes after them.", "structure": {"cell": {"a": 6.387, "b": 12.259, "c": 7.268}, "sites": [["Ti", "4c", 0.2828, 0, 0], ["At", "2a", 0, 0, 0.3204], ["At", "2b", 0.5, 0, 0.6623], ["At", "4d", 0, 0.1652, 0.8516], ["Br", "4e", 0.5, 0.149, 0.1496]], "relaxed_in": "r²SCAN+rVV10", "starting_structure": "a guess, made by putting other elements into another crystal's structure, with its cell estimated from like compounds, by learned potentials and a fit to DFT's volumes"}, "values": {"electron_mass_mₑ": 3.5, "electron_masses_by_direction_mₑ": {"along c": 1.8, "along b": 4.2, "along a": 18}, "electron_density_of_states_mass_mₑ": 8.6, "effective_density_of_conduction_states_at_300_K_per_cm3": 6.4e+20, "conduction_bottom_at": "zone-boundary point k = (0, 0.5, 0.5)", "distance_to_the_next_conduction_band_eV": 0.0, "hole_mass_mₑ": 1.9, "hole_masses_by_direction_mₑ": {"along a": 0.77, "along c": 4.5, "along b": 14}, "hole_density_of_states_mass_mₑ": 4.8, "effective_density_of_valence_states_at_300_K_per_cm3": 2.7e+20, "valence_top_at": "near k = (0.5, 0, 0.59)", "distance_to_the_next_valence_band_eV": 0.86}, "ground_state": {"method": "r²SCAN+rVV10", "program": "dft", "energy_above_hull_meV_per_atom": 23, "magnetic_order": "none"}, "notes_on_the_results": {"notes": ["The gap of these bands, 0.46 eV, is well under HSE06's with spin–orbit coupling, 1.21, so their edges may be other states than the real ones, or have other shapes.", "The remaining notes are on the crystal's structure and ground state.", "In r²SCAN+rVV10, a gap as narrow as this crystal's is often half the real one, or less."], "on_the_method": {"known_error": "We have no test on bands as narrow as its electrons', whose masses depend strongly on the functional, and whose real carriers often hop as small polarons."}}, "run_times": {"this_property": ["r²SCAN+rVV10 single point with band energies, 2 runs (8 atoms, 96 k-points): 50 s (bands at 1 k-point) and 71 s (bands at 45 k-points) on 4 vCPUs (Intel Xeon).", "r²SCAN+rVV10 single point with band energies, 4 runs (8 atoms, 96 k-points): from 48 s (bands at 237 k-points) to 78 s (bands at 320 k-points) on 16 vCPUs (Intel Xeon), summing to 4.5 min.", "BoltzTraP2, band interpolation and Boltzmann transport (8 atoms, 5 bands, 503 irreducible k-points): 5 s on 4 vCPUs (AMD EPYC).", "Together these used 81 vCPU-minutes."]}}